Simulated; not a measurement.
{"series": "Selective deposition: Hf(OtBu)₄ [tetrakis(tert-butoxo)hafnium] on a layer of pyridine on each surface", "what_changes": "the surface", "about": "These values are gathered from the members' own records, and the series may have further members that aren't given here. A pair of members is compared in the methods that have both. The methods disagree on it if two put it in opposite orders, each by more than any stated margin, and it's otherwise too close to tell if one is within that margin. Signs are counted likewise. A percentage is null where the mean size is within the margin. Agreement between methods doesn't show that they're right.", "quantities": [{"quantity": "the whole precursor's adsorption energy on the full layer, in eV", "methods_and_checks": ["Plane-wave PAW DFT on slabs in the DFT code. Learned potentials proposed the structures, r²SCAN+rVV10 converged them, and any other method is a single point on those. Energies have no zero-point terms. Each member has the fastest of its searched reactions, by transition-state theory at 250 °C and 10 Pa, so the sort can change along the series. A product can fall back until its by-product leaves, or until a further step uses it up, which is assumed to take a second. An H atom that splits off an arriving molecule on a metal is assumed not to return. The layer is one packing in a small periodic cell, on an ideal slab, and a missing molecule repeats in every cell. A real layer has a range of gaps, and boundaries and dirt, and can spread aside to make room. A co-reactant can also change it, as by hydrolysing a silane's remaining ligands. So these numbers don't say whether a real film grows. No barrier in a layer has been checked against a measurement. Forty cases on layers were searched again, from another seed and with twice the effort. In r²SCAN+rVV10, 76 bound states moved by 0.06 eV on average (5% of the binding), and three were lower by 0.2 to 0.9 eV. 126 reactions' tops moved by 0.15 eV (13% of their mean distance from the gas's level): 12 were lower by 0.2 to 1.3 eV, and 14 higher by 0.2 to 1.0. So the fastest rate at 250 °C moved over a hundredfold on 17 of 75 faces. Both searches share their potentials and their rules for sites, and can miss the same path. These are calculated steps on ideal slabs, and no forecast of whether or where a film grows, even where the methods agree. A rule that we built on such steps called 22 of 50 published cases of selective deposition rightly (44%), where always saying “no selectivity” gets 25."], "members": [{"member": "bare Cu(111)", "r²SCAN+rVV10": -0.88, "rev-vdW-DF2": -0.73, "optB88-vdW": -1.17}, {"member": "bare Ru(0001)", "r²SCAN+rVV10": -0.85, "rev-vdW-DF2": -0.71, "optB88-vdW": -1.12}, {"member": "bare W(110)", "r²SCAN+rVV10": -0.94, "rev-vdW-DF2": -0.79, "optB88-vdW": -1.24}], "agreement": {"margin": 0.1, "all methods": {"on_each_member's_sign": {"agree": 3, "disagree": 0}, "on_each_pair's_order": {"agree": 0, "disagree": 0, "too_close_to_tell": 3}}, "rev-vdW-DF2 against r²SCAN+rVV10": {"on_each_member's_sign": {"agree": 3, "disagree": 0}, "on_each_pair's_order": {"agree": 0, "disagree": 0, "too_close_to_tell": 3}, "mean_difference": 0.147, "mean_absolute_difference_as_percent_of_the_mean_size": 16.5, "mean_absolute_difference_in_changes_between_members_as_percent_of_their_mean_size": null}, "optB88-vdW against r²SCAN+rVV10": {"on_each_member's_sign": {"agree": 3, "disagree": 0}, "on_each_pair's_order": {"agree": 0, "disagree": 0, "too_close_to_tell": 3}, "mean_difference": -0.287, "mean_absolute_difference_as_percent_of_the_mean_size": 32.2, "mean_absolute_difference_in_changes_between_members_as_percent_of_their_mean_size": null}}}, {"quantity": "the energy of the fastest reaction's top on the full layer, from the reactants, in eV", "methods_and_checks": ["Plane-wave PAW DFT on slabs in the DFT code. Learned potentials proposed the structures, r²SCAN+rVV10 converged them, and any other method is a single point on those. Energies have no zero-point terms. Each member has the fastest of its searched reactions, by transition-state theory at 250 °C and 10 Pa, so the sort can change along the series. A product can fall back until its by-product leaves, or until a further step uses it up, which is assumed to take a second. An H atom that splits off an arriving molecule on a metal is assumed not to return. The layer is one packing in a small periodic cell, on an ideal slab, and a missing molecule repeats in every cell. A real layer has a range of gaps, and boundaries and dirt, and can spread aside to make room. A co-reactant can also change it, as by hydrolysing a silane's remaining ligands. So these numbers don't say whether a real film grows. No barrier in a layer has been checked against a measurement. Forty cases on layers were searched again, from another seed and with twice the effort. In r²SCAN+rVV10, 76 bound states moved by 0.06 eV on average (5% of the binding), and three were lower by 0.2 to 0.9 eV. 126 reactions' tops moved by 0.15 eV (13% of their mean distance from the gas's level): 12 were lower by 0.2 to 1.3 eV, and 14 higher by 0.2 to 1.0. So the fastest rate at 250 °C moved over a hundredfold on 17 of 75 faces. Both searches share their potentials and their rules for sites, and can miss the same path. These are calculated steps on ideal slabs, and no forecast of whether or where a film grows, even where the methods agree. A rule that we built on such steps called 22 of 50 published cases of selective deposition rightly (44%), where always saying “no selectivity” gets 25."], "members": [{"member": "bare Cu(111)", "note": "Hf(OtBu)₄ → C₁₆H₃₅HfO₄* + H*, by C–H scission. Somewhere on its path inhibitors have moved across the face, with no barrier calculated for that.", "r²SCAN+rVV10": 2.41, "rev-vdW-DF2": 2.71, "optB88-vdW": 2.26}, {"member": "bare Ru(0001)", "note": "Hf(OtBu)₄ → C₁₆H₃₅HfO₄* + H*, by C–H scission. Its top is a constrained structure, and no saddle. Somewhere on its path inhibitors have moved across the face, with no barrier calculated for that.", "r²SCAN+rVV10": 3.31, "rev-vdW-DF2": 3.55, "optB88-vdW": 3.19}, {"member": "bare W(110)", "note": "Hf(OtBu)₄ → C₁₆H₃₅HfO₄* + H*, by C–H scission. Somewhere on its path inhibitors have moved across the face, with no barrier calculated for that.", "r²SCAN+rVV10": 2.08, "rev-vdW-DF2": 2.41, "optB88-vdW": 2.01}], "agreement": {"margin": 0.1, "all methods": {"on_each_member's_sign": {"agree": 3, "disagree": 0}, "on_each_pair's_order": {"agree": 3, "disagree": 0}}, "rev-vdW-DF2 against r²SCAN+rVV10": {"on_each_member's_sign": {"agree": 3, "disagree": 0}, "on_each_pair's_order": {"agree": 3, "disagree": 0}, "mean_difference": 0.29, "mean_absolute_difference_as_percent_of_the_mean_size": 11.2, "mean_absolute_difference_in_changes_between_members_as_percent_of_their_mean_size": 7.3}, "optB88-vdW against r²SCAN+rVV10": {"on_each_member's_sign": {"agree": 3, "disagree": 0}, "on_each_pair's_order": {"agree": 3, "disagree": 0}, "mean_difference": -0.113, "mean_absolute_difference_as_percent_of_the_mean_size": 4.4, "mean_absolute_difference_in_changes_between_members_as_percent_of_their_mean_size": 6.5}}}, {"quantity": "the whole precursor's adsorption energy on the layer with one molecule missing, in eV", "methods_and_checks": ["Plane-wave PAW DFT on slabs in the DFT code. Learned potentials proposed the structures, r²SCAN+rVV10 converged them, and any other method is a single point on those. Energies have no zero-point terms. Each member has the fastest of its searched reactions, by transition-state theory at 250 °C and 10 Pa, so the sort can change along the series. A product can fall back until its by-product leaves, or until a further step uses it up, which is assumed to take a second. An H atom that splits off an arriving molecule on a metal is assumed not to return. The layer is one packing in a small periodic cell, on an ideal slab, and a missing molecule repeats in every cell. A real layer has a range of gaps, and boundaries and dirt, and can spread aside to make room. A co-reactant can also change it, as by hydrolysing a silane's remaining ligands. So these numbers don't say whether a real film grows. No barrier in a layer has been checked against a measurement. Forty cases on layers were searched again, from another seed and with twice the effort. In r²SCAN+rVV10, 76 bound states moved by 0.06 eV on average (5% of the binding), and three were lower by 0.2 to 0.9 eV. 126 reactions' tops moved by 0.15 eV (13% of their mean distance from the gas's level): 12 were lower by 0.2 to 1.3 eV, and 14 higher by 0.2 to 1.0. So the fastest rate at 250 °C moved over a hundredfold on 17 of 75 faces. Both searches share their potentials and their rules for sites, and can miss the same path. These are calculated steps on ideal slabs, and no forecast of whether or where a film grows, even where the methods agree. A rule that we built on such steps called 22 of 50 published cases of selective deposition rightly (44%), where always saying “no selectivity” gets 25."], "members": [{"member": "bare Cu(111)", "r²SCAN+rVV10": -0.97, "rev-vdW-DF2": -0.79, "optB88-vdW": -1.26}, {"member": "bare Ru(0001)", "r²SCAN+rVV10": -0.91, "rev-vdW-DF2": -0.75, "optB88-vdW": -1.19}, {"member": "bare W(110)", "r²SCAN+rVV10": -1.02, "rev-vdW-DF2": -0.86, "optB88-vdW": -1.3}], "agreement": {"margin": 0.1, "all methods": {"on_each_member's_sign": {"agree": 3, "disagree": 0}, "on_each_pair's_order": {"agree": 1, "disagree": 0, "too_close_to_tell": 2}}, "rev-vdW-DF2 against r²SCAN+rVV10": {"on_each_member's_sign": {"agree": 3, "disagree": 0}, "on_each_pair's_order": {"agree": 1, "disagree": 0, "too_close_to_tell": 2}, "mean_difference": 0.167, "mean_absolute_difference_as_percent_of_the_mean_size": 17.2, "mean_absolute_difference_in_changes_between_members_as_percent_of_their_mean_size": null}, "optB88-vdW against r²SCAN+rVV10": {"on_each_member's_sign": {"agree": 3, "disagree": 0}, "on_each_pair's_order": {"agree": 1, "disagree": 0, "too_close_to_tell": 2}, "mean_difference": -0.283, "mean_absolute_difference_as_percent_of_the_mean_size": 29.3, "mean_absolute_difference_in_changes_between_members_as_percent_of_their_mean_size": null}}}, {"quantity": "the energy of the fastest reaction's top on the layer with one molecule missing, from the reactants, in eV", "methods_and_checks": ["Plane-wave PAW DFT on slabs in the DFT code. Learned potentials proposed the structures, r²SCAN+rVV10 converged them, and any other method is a single point on those. Energies have no zero-point terms. Each member has the fastest of its searched reactions, by transition-state theory at 250 °C and 10 Pa, so the sort can change along the series. A product can fall back until its by-product leaves, or until a further step uses it up, which is assumed to take a second. An H atom that splits off an arriving molecule on a metal is assumed not to return. The layer is one packing in a small periodic cell, on an ideal slab, and a missing molecule repeats in every cell. A real layer has a range of gaps, and boundaries and dirt, and can spread aside to make room. A co-reactant can also change it, as by hydrolysing a silane's remaining ligands. So these numbers don't say whether a real film grows. No barrier in a layer has been checked against a measurement. Forty cases on layers were searched again, from another seed and with twice the effort. In r²SCAN+rVV10, 76 bound states moved by 0.06 eV on average (5% of the binding), and three were lower by 0.2 to 0.9 eV. 126 reactions' tops moved by 0.15 eV (13% of their mean distance from the gas's level): 12 were lower by 0.2 to 1.3 eV, and 14 higher by 0.2 to 1.0. So the fastest rate at 250 °C moved over a hundredfold on 17 of 75 faces. Both searches share their potentials and their rules for sites, and can miss the same path. These are calculated steps on ideal slabs, and no forecast of whether or where a film grows, even where the methods agree. A rule that we built on such steps called 22 of 50 published cases of selective deposition rightly (44%), where always saying “no selectivity” gets 25."], "members": [{"member": "bare Cu(111)", "note": "Hf(OtBu)₄ → C₁₆H₃₅HfO₄* + H*, by C–H scission.", "r²SCAN+rVV10": 0.81, "rev-vdW-DF2": 1.15, "optB88-vdW": 0.71}, {"member": "bare Ru(0001)", "note": "Hf(OtBu)₄ → C₁₆H₃₅HfO₄* + H*, by C–H scission. Somewhere on its path inhibitors have moved across the face, with no barrier calculated for that.", "r²SCAN+rVV10": 1.22, "rev-vdW-DF2": 1.58, "optB88-vdW": 1.27}, {"member": "bare W(110)", "note": "Hf(OtBu)₄ → C₁₆H₃₅HfO₄* + H*, by C–H scission. Somewhere on its path inhibitors have moved across the face, with no barrier calculated for that.", "r²SCAN+rVV10": 0.5, "rev-vdW-DF2": 0.78, "optB88-vdW": 0.34}], "agreement": {"margin": 0.1, "all methods": {"on_each_member's_sign": {"agree": 3, "disagree": 0}, "on_each_pair's_order": {"agree": 3, "disagree": 0}}, "rev-vdW-DF2 against r²SCAN+rVV10": {"on_each_member's_sign": {"agree": 3, "disagree": 0}, "on_each_pair's_order": {"agree": 3, "disagree": 0}, "mean_difference": 0.327, "mean_absolute_difference_as_percent_of_the_mean_size": 38.7, "mean_absolute_difference_in_changes_between_members_as_percent_of_their_mean_size": 11.1}, "optB88-vdW against r²SCAN+rVV10": {"on_each_member's_sign": {"agree": 3, "disagree": 0}, "on_each_pair's_order": {"agree": 3, "disagree": 0}, "mean_difference": -0.07, "mean_absolute_difference_as_percent_of_the_mean_size": 12.3, "mean_absolute_difference_in_changes_between_members_as_percent_of_their_mean_size": 29.2}}}]}